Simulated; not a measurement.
{"formula": "Y2Ni4CuSb3", "space_group": "P-4m2", "property": "Bader charges", "method": {"name": "r²SCAN, with Bader's analysis of the density", "program": "our DFT code", "known_error": "In our tests on over 100 crystals, our DFT code's and VASP's mean charges of an element differed by 0.01 e in the median, and by about 0.3 e at most, in perchlorates, where our DFT code's match a calculation with all the electrons."}, "notes": ["Sites are numbered by element in the order of the structure's list, and are given only where an element's atoms differ by 0.05 e or more.", "A Bader charge is not an oxidation state: in a salt it's usually smaller, and in an alloy it also counts how the atoms share the space.", "Our own script averages the atoms' charges, and gives any maximum of the density on a bond between two like atoms of a non-metal or metalloid to those atoms.", "Electrons between the atoms, as in an electride, count as an atom's unless the density has a maximum there.", "The values leave out spin–orbit coupling."], "structure": {"cell": {"a": 4.219, "c": 10.036}, "sites": [["Y", "2g", 0, 0.5, 0.2517], ["Ni", "1a", 0, 0, 0], ["Ni", "1b", 0.5, 0.5, 0], ["Ni", "2g", 0, 0.5, 0.6234], ["Cu", "1c", 0.5, 0.5, 0.5], ["Sb", "1d", 0, 0, 0.5], ["Sb", "2g", 0, 0.5, 0.8651]], "relaxed_in": "r²SCAN", "starting_structure": "a guess, made by putting other elements into a known structure and scaling its cell"}, "values": {"mean_charges_e": {"Y": 1.74, "Ni": -0.47, "Cu": -0.21, "Sb": -0.46}, "charges_of_unlike_sites_e": {"Ni1": -0.35, "Ni2": -0.34, "Ni3": -0.6, "Sb1": -0.34, "Sb2": -0.52}, "mean_basin_volumes_Å3": {"Y": 15.9, "Ni": 15.2, "Cu": 15.1, "Sb": 23.6}}, "ground_state": {"method": "r²SCAN", "program": "our DFT code", "energy_above_hull_meV_per_atom": 50, "magnetic_order": "none"}, "run_times": {"this_property": ["Our DFT code, r²SCAN single point with Bader charges (10 atoms, 486 k-points): 60 s on 4 vCPUs (Intel Xeon)."]}}